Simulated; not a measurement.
{"property": "binding of a point defect to a dislocation", "host": "Au", "host_structure": "fcc", "dislocation": "1/2⟨110⟩ 60° dislocation", "burgers_vector": "1/2⟨110⟩, 2.89 Å long", "line": "⟨110⟩", "glide_plane": "{111}", "defect": "Co in place of Au", "series": ["Substitutes for Au, and its vacancy, at the 1/2⟨110⟩ 60° dislocation in Au, by defect", "Co in place of Au at the dislocations of Au, by dislocation", "Substitutional Co at the 1/2⟨110⟩ 60° dislocation in fcc elements, by host"], "definition": "The defect's energy in the perfect crystal less that at its best place found at the core, each over the same cell without it, so that a positive value means attraction. The defect is defined by the atoms added and removed, and may take any shape.", "cell": "A periodic cell of 630 atoms, 8.7 Å long along the line, has two straight dislocations of opposite sign. Each lies 22 Å from the nearest other, and the cell was strained to cancel its mean normal stresses across the line, which leaves shear stresses of up to 0.6 GPa. Like dislocations repeat every 44 Å on a glide plane, which makes a split or spread core narrower than a lone one. One dislocation takes the defect.", "method": "Plane-wave PAW DFT in our DFT code, at 0 K, with no vibrations or spin–orbit coupling. Every run has a cutoff of 330 eV (the middle of its fade, and below the program's default for many elements), with our DFT code's larger frozen core for Au, and Gaussian smearing of 0.25 eV. PBEsol relaxed the structures, at its own lattice. The values in r²SCAN and RPBE are single points on those, scaled to each one's own volume. Each supercell's energy follows our DFT code's search for lower electronic states, magnetic ones included. The reference is a perfect supercell of 243 atoms with the same length along the line. Forces are under 0.02 eV/Å, with the atoms over 12 Å across the line from the defect held, on a 1×1×2 k-mesh that is shifted by a quarter step. Half-shifted meshes of 1×2×7 and 3×3×7 in the two cells, run from the same moments with no new search, change PBEsol's binding by +0.02 eV, which is added to each method's value. They also decide between places within 0.08 eV.", "search": "At the core the learned potential PET-OMat made 41 relaxations, from unlike sites and from random leaps. DFT relaxed 4 structures: the lowest of those and some sites picked for their strain or bonding. The perfect crystal was searched likewise, with 1 in DFT.", "known_errors": "This kind of calculation narrowly missed its check against measurements. r²SCAN gave 9 of 13 bindings within a factor of 1.5 (median error 18%), while H in Al, N in Fe, O in Ta and Ag in Al were 36 to 70% too weak. Differences between like cases had 13 of 16 signs right, but a median error of 53%, where 50% was allowed. That covers only the hosts Al, Fe, Ni, Cu, Ag, Ta and W. In a test with embedded-atom potentials, this cell bound a vacancy 15% more strongly in Al and 26% more strongly in Cu than a cell over twice as wide. In 5 DFT repeats, a line at least half as long again changed the binding by 0.015 eV (3%) on average. In 11 random cases, a search twice as wide and from another seed changed none by over 0.03 eV (3%). On nine bindings in Al, Cu, Mo and W, eight of them in smaller cells, r²SCAN in VASP differed by 0.012 eV (2%) on average, and by at most 0.035 eV (9%). On 27 in Al, Nb and Ta it differed by 0.029 eV (4%) on average, and most for Fe, whose moments differed too: by 0.12 eV (14%) in Ta, and by 0.23 eV in Nb, where our DFT code found no binding. In 58 tests of r²SCAN, PBEsol and RPBE on small cells, these settings gave forces within 0.5% of those at 600 eV with the default cores.", "binding_energy_eV": {"PBEsol": 0.1, "r²SCAN": 0.09, "RPBE": 0.07}, "agreement": "All find attraction. They span 0.03 eV, or 35% of their mean size.", "by_place": {"about": "PBEsol's binding at each unlike place that it relaxed, on the relaxations' mesh, plus the finer meshes' change of the best place's binding. So the other rows can be 0.1 eV off.", "columns": ["x from the core's middle (Å)", "y", "the clean site's volume (% over the crystal's)", "nearest atoms", "binding (eV)"], "rows": [[-5.8, -0.3, -1.2, "11 Au at 2.67–2.87 Å", 0.1], [-3.4, -0.4, -1.3, "11 Au at 2.67–2.87 Å", 0.1], [-15.5, 0.1, -0.1, "12 Au at 2.77–2.89 Å", 0.01, "between the dislocations"], [-3.3, 2.2, 4.7, "12 Au at 2.73–3.26 Å", -0.19]]}, "structures_in_PBEsol": {"about": "Of the main states. Atoms are given in Å from the guest, with z along the line, and at the core y normal to {111}. The crystal's nearest neighbours are 2.89 Å apart. A Löwdin charge depends on its basis, and suits only a comparison of the two places.", "clean_core": {"atoms_unlike_the_crystal's_by_common_neighbour_analysis_in_2.89_ang_of_line": {"hcp": 7, "other": 5}}, "at_the_core": {"ang_from_the_core's_middle": 5.8, "side": "the extra half-plane's (compressed)", "clean_site's_Voronoi_volume_percent_over_the_crystal's": -1.2, "nearest_atoms": "11 Au at 2.67–2.87 Å", "ang_off_its_site": 0.05, "host_atoms_that_moved_over_0.3_bonds": 0, "Lowdin_charge_e": 0.25, "moment_added_to_the_cell_muB": 1.6, "guest's_Hirshfeld_moment_muB": 1.71, "atoms": ["Co 0.00 0.00 0.00", "Au 2.29 0.04 1.38", "Au -2.31 0.17 -1.38", "Au 2.29 0.04 -1.43", "Au -2.31 0.15 1.43", "Au -0.08 2.36 -1.38", "Au -0.08 2.36 1.42", "Au 0.68 -2.34 1.35", "Au -1.72 -2.25 -0.05", "Au 0.00 0.01 2.86", "Au 0.68 -2.35 -1.49", "Au -0.01 0.02 -2.87", "Au 2.58 2.46 0.00", "Au -2.73 2.56 0.07", "Au 3.12 -2.40 -0.11", "Au -1.75 -2.32 2.85", "Au -1.75 -2.32 -2.93"]}, "in_the_perfect_crystal": {"nearest_atoms": "12 Au at 2.82–2.84 Å", "ang_off_its_site": 0.0, "host_atoms_that_moved_over_0.3_bonds": 0, "Lowdin_charge_e": 0.26, "moment_added_to_the_cell_muB": 1.6, "guest's_Hirshfeld_moment_muB": 1.73, "atoms": ["Co 0.00 0.00 0.00", "Au 0.81 -2.30 -1.42", "Au -0.81 2.30 1.42", "Au 2.44 0.00 1.42", "Au 1.63 2.31 0.00", "Au -1.63 -2.31 0.00", "Au -2.44 0.00 -1.42", "Au 2.44 0.00 -1.42", "Au -2.44 0.00 1.42", "Au 0.81 -2.31 1.42", "Au -0.81 2.31 -1.42", "Au 0.00 0.00 2.84", "Au 0.00 0.00 -2.84", "Au 3.34 -2.36 0.00", "Au -3.34 2.36 0.00", "Au 1.67 2.36 2.89", "Au -1.67 -2.36 -2.89", "Au -1.67 -2.36 2.89", "Au 1.67 2.36 -2.89"]}}, "run_times": ["PBEsol relaxation of the host alone in the dipole's cell, with a search for lower electronic states, in our DFT code (630 atoms): 240 s on one H200.", "a search of a defect's sites and shapes, with the learned potential PET-OMat, 2 runs (243 to 630 atoms): 66 to 75 s each on 16 vCPUs (AMD EPYC, Intel Xeon).", "PBEsol relaxation of the defect in the dipole's cell, with a search for lower electronic states, in our DFT code, 4 runs (630 atoms): 161 to 181 s each on one H100.", "PBEsol single point of the host alone in the dipole's cell, on a finer mesh, in our DFT code (630 atoms): 45 s on one H100.", "PBEsol single point of the defect in the dipole's cell, on a finer mesh, in our DFT code, 2 runs (630 atoms): 226 to 243 s each on one H100.", "r²SCAN single point of the defect in the dipole's cell, with a search for lower electronic states, in our DFT code (630 atoms): 352 s on one H100.", "r²SCAN single point of the host alone in the dipole's cell, with a search for lower electronic states, in our DFT code (630 atoms): 214 s on one H100.", "RPBE single point of the defect in the dipole's cell, with a search for lower electronic states, in our DFT code (630 atoms): 308 s on one H100.", "RPBE single point of the host alone in the dipole's cell, with a search for lower electronic states, in our DFT code (630 atoms): 135 s on one H100.", "PBEsol relaxation of the host alone in the perfect supercell, with a search for lower electronic states, in our DFT code (243 atoms): 644 s on 16 vCPUs (AMD EPYC).", "PBEsol relaxation of the defect in the perfect supercell, with a search for lower electronic states, in our DFT code (243 atoms): 28 s on one H100.", "PBEsol single point of the host alone in the perfect supercell, on a finer mesh, in our DFT code (243 atoms): 26 s on one H100.", "PBEsol single point of the defect in the perfect supercell, on a finer mesh, in our DFT code (243 atoms): 62 s on one H100.", "r²SCAN single point of the defect in the perfect supercell, with a search for lower electronic states, in our DFT code (243 atoms): 48 s on one H100.", "r²SCAN single point of the host alone in the perfect supercell, with a search for lower electronic states, in our DFT code (243 atoms): 846 s on 16 vCPUs (AMD EPYC).", "RPBE single point of the defect in the perfect supercell, with a search for lower electronic states, in our DFT code (243 atoms): 40 s on one H100.", "RPBE single point of the host alone in the perfect supercell, with a search for lower electronic states, in our DFT code (243 atoms): 603 s on 16 vCPUs (AMD EPYC)."]}